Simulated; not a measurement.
{"formula": "AgCu2F8", "space_group": "P2_1/c", "property": "magnetic ground state among collinear orders", "method": {"name": "r²SCAN", "program": "dft", "known_error": "On insulators without a U in our tests, it told rightly whether a magnet has a net moment or is an antiferromagnet in 124 of 135, missed measured ordered moments by 0.4 μB on average, and gave an order to 9 of 22 that really have none. Its competing phases and elements may have used any of our builds. Put on one zero, their energies agreed within 0.13 meV per atom in nine of ten, but about one magnetic run in fifty ended in another state."}, "notes": ["The moments are spins alone, and a site's is that within a sphere whose radius is about 0.4 of its atom's shortest bond.", "A label such as F2 counts that element's sites, in the structure's order."], "caution": "Some of these results are doubtful; see the notes after them.", "values": {"magnetic_order": "antiferromagnetic", "kind_of_order_is_decided_in_this_method": true, "net_moment_μB_per_formula_unit": 0.0, "site_moments_μB": {"Ag": [0.53, -0.53], "Cu": [0.04, -0.04], "F2": [0.08, -0.08], "F4": [0.07, -0.07]}, "list_of_orders": [{"order": "the ground state's order (spins opposed in all of the Ag–Ag pairs at 5.10 Å, none at 5.26 Å and half at 6.15 Å)", "energy_meV_per_magnetic_atom": -1.1}, {"order": "spins opposed in none of the Ag–Ag pairs at 5.10 Å, all at 5.26 Å and half at 6.15 Å", "energy_meV_per_magnetic_atom": -0.5}, {"order": "spins opposed in none of the Ag–Ag pairs at 5.10 Å, none at 5.26 Å and all at 6.15 Å", "energy_meV_per_magnetic_atom": -0.2}, {"order": "spins opposed in none of the Ag–Ag pairs at 5.10 Å, none at 5.26 Å and half at 6.15 Å", "energy_meV_per_magnetic_atom": -0.1}, {"order": "parallel spins", "energy_meV_per_magnetic_atom": 0}]}, "structure": {"cell": {"a": 5.097, "b": 10.473, "c": 6.442, "beta": 127.36}, "sites": [["Ag", "2a", 0, 0, 0], ["Cu", "4e", 0.2786, 0.1871, 0.5478], ["F", "4e", -0.0034, 0.7165, 0.724], ["F", "4e", 0.1028, 0.0443, 0.3603], ["F", "4e", 0.4513, 0.1755, 0.2387], ["F", "4e", 0.4565, 0.5909, 0.6706]], "relaxed_in": "r²SCAN", "starting_structure": "a guess, made by putting other elements into another crystal's structure, and relaxing or resizing it with learned potentials"}, "ground_state": {"method": "r²SCAN", "program": "dft", "energy_above_hull_meV_per_atom": 107}, "notes_on_the_results": {"notes": ["By their coarse meshes of k-points, the list's energies can be several meV off.", "Spins are opposed in all of the Ag–Ag pairs at 5.10 Å and in none at 5.26 Å. The spins form (1 0 −1) layers 2.5 Å apart, two up and two down.", "This is the lowest state found from nine collinear starts. The list's distances and energies, per Ag, are from rougher runs with fewer k-points, on the structure relaxed from parallel spins. With the full k-points, and relaxed only where that promised a gain, this state lies 1.1 meV per Ag below parallel spins. Relaxing this order promised next to no gain, so its structure is the one to which the parallel start relaxed. The list leaves out further states, from +0.7 up.", "Without a U, the gap in r²SCAN of a compound with moments on an open d shell can be several times too narrow."]}}